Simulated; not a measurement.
{"capacitor": "A film of polar (Pca2₁) HfO₂ (001), 8 cation planes thick, at the polar bulk's lattice, between O-ended IrO₂(100) electrodes, polarised upwards, with one O moved from the film's outermost layer into the electrode at the top face", "model": "It's a periodic stack at 0 K, which starts as one domain with abrupt, coherent interfaces, though the search may move their outermost anions. One slab of the electrode joins the film's top to the next image's bottom, which shorts the capacitor. The cell's area is 78.5 Å², each plane has 6 of the film's cations, and the electrodes are strained onto it. Unless a change is named, the film starts stoichiometric, with each face ending in half of a plane of O, one for each outermost cation. Polarisation is counted from the cubic fluorite's, with every O kept between its two planes of cations.", "method": "Plane-wave PAW DFT in VASP 6.6.1 at 520 eV, with 2 irreducible k-points, Gaussian smearing of 0.15 eV and no spin. For each face the learned potential PET-MAD proposed structures, from a basin-hopping search of the registry and the outermost atoms' places, at one orientation of the electrode. Where it found several low ones, they were ranked by three DFT steps each, in a film of 6 cation planes whose middle was held as in the bulk. The whole stack's atoms and its third cell vector were then relaxed in r²SCAN+rVV10, with PET-MAD proposing the steps. Every other method is a single point on that structure. In that relaxed stack PET-MAD tried 18 anions to take and 24 places for the atom. After three DFT steps its best starts had 0.02 eV and 0.00 eV over the one that was relaxed in r²SCAN+rVV10, as a neutral cell. The defect repeats every 79 Å² (1.3×10¹⁴ cm⁻²), with its nearest image 5.2 Å away. A defect can trade electrons with the electrodes, and a charged one is then a sheet of charge, which can cost more than a dilute one would. No atom enters or leaves the cell. Where atoms took each other's sites, the defect is given where it ended. The emptied site is carried with the cation planes beside it. The bands' shifts are those of the electrostatic potential at the cations. A barrier is the distance from the Fermi level to the film's band edge, extrapolated to its outermost cations along the straight line of the electrostatic potential at its middle's atoms, whose slope is the field. In a polar (001) fluorite that line is fitted with a tail from each face, which falls to 31% a plane, so its field is the one that the middle would have without the faces' distortions. r²SCAN+rVV10's edges are those of a crystal that repeats the film's middle, on a Γ-centred mesh and without spin–orbit coupling. A layer's offset is null where it lacks a fifth or more of the bulk's anions. The outermost layer has the O on both sides of the outermost cations.", "known_errors": "Against measurements of which electrode takes more oxygen from Hf₀.₅Zr₀.₅O₂, three of four pairs are in the right order, which just misses our mark. TiN rightly comes before RuO₂, Mo and Pt, but W wrongly comes after Pt, by 0.3 eV (9%). Faces of nearly the same energy can have very different barriers, and the search can miss a lower one. Between HfO₂, Hf₀.₅Zr₀.₅O₂ and ZrO₂ on one electrode, beyond the usual shift between those films, 30% of the barriers differed by over 0.25 eV (14% of their mean), and the worst by 2.5 eV, which can reverse the change on switching. So such a difference may come from the face that was found, and not from the film or electrode.", "numerical_checks": "The relaxation took 6 DFT points, and left a largest force of 0.013 eV/Å. A single point with spin ended with moments of up to 0.54 µB, on Ir, and an energy 0.125 eV a cell lower.", "doubts": ["The electrode is strained by up to 5.1%."], "the_film's_bulk": {"lattice": "stress-free", "atoms_in_its_cell": 12, "that_cell's_r²SCAN+rVV10_edges_A": [5.221, 5.012, 5.035], "angles_deg": [90.0, 90.0, 90.0], "gaps_eV": {"r²SCAN+rVV10": 4.95, "PBEsol": 4.36, "LDA": 4.28, "RPBE": 4.54, "TASK": 5.82, "HSE06": 6.12}, "the_polar_phase's_r²SCAN+rVV10_polarisation_across_the_film_uC_per_cm2": 54.8, "its_PBEsol_optical_permittivity": 5.0}, "the_electrodes": {"crystal": "rutile IrO₂", "face": "O-ended IrO₂(100)", "r²SCAN+rVV10_bulk_a_b_c_A": [4.493, 4.493, 3.176], "principal_strains_to_fit_the_film_percent": [-3.4, -5.1], "atomic_planes": 15, "atoms_in_its_first_plane": {"O": 6}}, "energy_to_make_it_eV": {"r²SCAN+rVV10": 6.09, "PBEsol": 5.82, "LDA": 6.07, "RPBE": 5.5, "the_methods_agree_in_sign": "yes", "PBEsol_on_a_finer_k-mesh": 5.85, "r²SCAN+rVV10_with_spin": 6.1}, "without_the_defect": {"outcome": "It stays polar, with 64% of the bulk's polarisation across its middle, though at a face it became distorted.", "r²SCAN+rVV10_barriers_at_the_bottom_and_top_eV": {"for_electrons": [3.99, 2.02], "for_holes": [0.94, 2.91]}, "r²SCAN+rVV10_upward_field_MV_per_cm": -11.2}, "r²SCAN+rVV10_surroundings": {"the_emptied_site": {"height_above_the_bottom_cation_plane_A": 18.9, "its_nearest_atoms_before_A": "Ir 1.90; Hf 1.90; O 2.58; O 2.66; O 2.69; O 2.69; O 2.71; O 2.71", "and_after_A": "Ir 1.45; Hf 1.51; O 2.49; O 2.53; O 2.56; O 2.58; O 2.59; O 2.71"}, "the_moved_or_added_atom": {"height_above_the_bottom_cation_plane_A": 22.03, "its_nearest_atoms_A": "O 1.42; Ir 1.87; O 2.44; O 2.45; O 2.48; O 2.56; O 2.58; Ir 2.64", "Bader_charge_e": -0.44, "depth_past_the_electrode's_first_plane_of_metal_A": 1.9}, "electrons_that_the_electrode's_own_atoms_gain_at_the_bottom_and_top_by_Bader": [-0.05, 0.56], "cation_planes_from_the_bottom": {"height_A": [0.0, 2.47, 5.06, 7.58, 10.11, 12.65, 15.18, 17.67], "cations'_offset_above_their_layer's_anions_A": [null, 0.12, 0.2, 0.2, 0.2, 0.2, 0.18, null], "that_offset_in_the_bulk_A": [0.29, 0.29, 0.29, 0.29, 0.29, 0.29, 0.29, 0.29], "states_at_the_Fermi_level_per_eV_and_cation": [0.063, 0.004, 0.00051, 3.6e-05, 1.7e-05, 0.00016, 0.0027, 0.05], "cations'_mean_Bader_charge_e": [2.64, 2.66, 2.66, 2.66, 2.66, 2.65, 2.65, 2.59], "that_offset_without_the_defect_A": [null, 0.12, 0.19, 0.2, 0.2, 0.19, 0.18, null], "the_defect's_shift_of_the_bands_against_the_Fermi_level_eV": [0.03, 0.03, 0.05, 0.06, 0.07, 0.09, 0.07, 0.06]}}, "r²SCAN+rVV10_structure": {"formula": "O156Hf48Ir30", "cell_A": [[5.221, 0.0, 0.0], [0.0, 15.035, 0.0], [1.705, -6.666, 32.53]], "only_these_atoms_are_printed": "those within 4.5 Å of the defect", "the_emptied_site_x_y_z_A": [5.18, 3.5, 18.9], "atoms_x_y_z_A": "Hf 2.27 2.51 15.33; Hf 4.87 4.78 15.36; O 3.14 5.79 15.94; O 3.26 0.90 16.01; O 0.60 1.41 16.09; O 0.66 6.35 16.19; O 1.15 3.77 16.62; O 3.80 3.49 16.74; Hf 2.44 4.91 17.82; Hf 5.21 2.39 17.88; Hf 0.12 7.55 17.88; O 0.56 10.84 18.35; O 3.83 6.17 18.44; O 1.62 1.22 18.48; O 3.71 13.33 18.49; O 4.19 0.91 18.83; O 1.10 13.48 18.89; O 0.98 5.86 19.02; O 2.66 3.48 19.23; O 2.99 10.76 19.29; Ir 0.83 3.97 19.95; Ir 4.68 14.23 19.99; Ir 1.33 11.66 20.05; Ir 2.75 1.65 20.13; Ir 4.56 6.56 20.30; Ir 2.83 9.06 20.34; O 4.83 12.40 20.62; O 3.01 14.86 20.95; O 4.56 4.72 20.98; O 1.16 2.34 21.04; O 1.23 9.91 21.11; O 0.45 14.92 21.56; O 2.23 12.39 21.67; O 3.79 2.27 21.68; O 3.80 9.85 21.84; O 1.99 4.78 21.84; O 5.00 12.48 22.03; Ir 2.00 14.14 22.55; Ir 0.20 1.56 22.55; Ir 3.64 4.04 22.57; Ir 0.19 9.11 22.67; Ir 3.58 11.55 22.83; O 1.82 0.85 23.44; O 3.42 13.33 23.68; O 5.11 10.75 23.77; O 4.42 0.82 24.09; O 0.93 13.38 24.12; O 2.48 10.75 24.17; Ir 4.56 14.12 25.05; Ir 1.03 11.61 25.10; O 4.69 12.39 25.99"}, "run_times": ["r²SCAN+rVV10 relaxation of the film's bulk crystal in VASP (12 atoms): 678 s on 32 vCPUs (AMD EPYC).", "r²SCAN+rVV10, PBEsol, LDA, RPBE, TASK band edges of the film's bulk crystal in VASP (12 atoms): 100 s on 32 vCPUs (AMD EPYC).", "HSE06 band edges of the film's bulk crystal in VASP (12 atoms): 1,671 s on 32 vCPUs (AMD EPYC).", "r²SCAN+rVV10 Berry phases and PBEsol optical permittivity of the film's bulk crystal in VASP (12 atoms): 1,045 s on 32 vCPUs (AMD EPYC).", "r²SCAN+rVV10 relaxation of an electrode's bulk crystal in VASP (6 atoms): 997 s on 16 vCPUs (AMD EPYC).", "search for an interface's structure with the learned potential PET-MAD, 2 runs (162 atoms): 999 to 1,058 s each on 32 vCPUs (AMD EPYC).", "first relaxation of a capacitor with the learned potential PET-MAD, 8 runs (198 to 234 atoms): 18 to 47 s each on 8 vCPUs (AMD EPYC, Intel Xeon).", "r²SCAN+rVV10 relaxation of a capacitor in VASP, with steps from PET-MAD, 12 runs (198 to 234 atoms): 1,689 to 7,879 s each on 32 vCPUs (AMD EPYC, Intel Xeon).", "search for a defect's site with the learned potential PET-MAD (234 atoms): 428 s on 32 vCPUs (AMD EPYC).", "r²SCAN+rVV10 single point of a capacitor in VASP, with Bader charges by critic2, 2 runs (234 atoms): 1,618 to 2,223 s each on 32 vCPUs (AMD EPYC, Intel Xeon).", "PBEsol, LDA, RPBE single points of a capacitor in VASP, 2 runs (234 atoms): 1,783 to 1,941 s each on 32 vCPUs (AMD EPYC, Intel Xeon).", "PBEsol single point of a capacitor in VASP, 2 runs (234 atoms): 1,787 to 1,824 s each on 32 vCPUs (AMD EPYC).", "r²SCAN+rVV10 single point of a capacitor with spin in VASP, 2 runs (234 atoms): 3,110 to 3,415 s each on 32 vCPUs (AMD EPYC, Intel Xeon).", "TASK single point of a capacitor in VASP (234 atoms): 2,048 s on 32 vCPUs (AMD EPYC).", "r²SCAN+rVV10 band edges and Berry phase of a crystal that repeats the film's middle in VASP (12 atoms): 105 s on 32 vCPUs (AMD EPYC)."]}